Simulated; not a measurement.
{"formula": "V2Ni3Ge", "space_group": "P6_3/mmc", "property": "magnetocrystalline anisotropy and orbital moments", "method": {"name": "r²SCAN with spin–orbit coupling, in the projected form, by second variation, summed by tetrahedra", "program": "dft", "known_error": "On 20 ferromagnetic metals in our tests, given their measured structures and orders, it had the measured easy direction for 16 and the anisotropy constant within a factor of two for 10, but another order can reverse its sign. r²SCAN has no unique form for spins that can tilt. On 60 random magnets with small cells, in the DFT code but with smearing, older PAW data and coarser k-meshes, the spin–orbit part in its multicollinear form, which we trust less, differed from the projected form's by a median of 21%, and had the other sign for 6. In the projected form, second variation came within 10% of self-consistent runs for 56 of the 58 of those that had both."}, "notes": ["The anisotropy is for 0 K, and includes the dipolar energy. We haven't tested the orbital moments against measurements.", "The remaining notes are on the crystal's structure and ground state.", "r²SCAN can give a metal moments that are too large, or that the real one lacks, and can choose the wrong order."], "structure": {"cell": {"a": 4.76, "c": 7.409}, "sites": [["V", "4f", "1/3", "2/3", 0.0692], ["Ni", "6h", 0.8279, 0.6558, 0.25], ["Ge", "2a", 0, 0, 0]], "relaxed_in": "r²SCAN", "starting_structure": "a guess, made by putting other elements into a known structure and scaling its cell"}, "values": {"anisotropy_constant_MJ_per_m3": -0.19, "anisotropy_energy_meV_per_magnetic_atom": -0.044, "easy_plane_at_right_angles_to": "c", "direction_is_clear_of_the_k_point_error": true, "field_that_turns_it_out_of_the_plane_T": 0.75, "spin_magnetisation_T": 0.65, "orbital_moments_μB": {"spins along c": {"V": -0.002, "Ni": 0.02}, "spins along a": {"V": -0.006, "Ni": 0.016}}}, "ground_state": {"method": "r²SCAN", "program": "dft", "energy_above_hull_meV_per_atom": 34, "magnetic_order": "ferromagnetic"}, "notes_on_the_results": {"notes": ["Spin–orbit coupling is added to the collinear state by second variation. In r²SCAN the spin moments within atomic spheres are V 1.36, Ni 0.41, Ge −0.05 μB. The magnetic atoms are taken to be those of V.", "The spins lie in the plane at right angles to c. Along c they cost 0.044 meV per magnetic atom more, so K = −0.194 MJ/m³, to within about 0.012 from the k-points and how they are summed.", "In meV per magnetic atom, the energy along a less that along c is made of −0.051 from spin–orbit coupling in second variation with smearing, +0.001 from removing the smearing and +0.006 from the dipolar fields between the atoms (without a sample's shape). Half the change in each element's spin–orbit energy is V −0.015, Ni −0.033, Ge −0.002. That splits what two elements cause together equally between them, and would add up to the first part if second order were exact.", "Orbital moments are means over a site's atoms, projected on orthogonalised (Löwdin) atomic orbitals, in second variation, and positive where parallel to the atom's spin.", "As a magnet it has no easy axis, and so no magnetic hardness.", "The dipolar part is summed over the spin density of the run without spin–orbit coupling. It leaves out each atom's field on itself, taking an atom to be all the points that lie nearest to it.", "In its projected form, r²SCAN sees the spin density only along the direction that is being tested, so a tilt of the spins away from that direction has no exchange field.", "The finest k-mesh has 2,560 points. The directions' energies are summed on it by tetrahedra, which have no smearing but converge more slowly with the k-mesh. The density, the spin and orbital moments and the elements' shares have a Gaussian smearing of 0.1 eV. The PAW data and the cutoff, of 528 eV, are the defaults of the DFT code."]}, "run_times": {"this_property": ["r²SCAN single point (12 atoms, 320 k-points, spin-polarised): 23 s on 4 vCPUs (Intel Xeon).", "NumPy and SciPy, dipolar sum over the spin density: 7 s on 4 vCPUs (Intel Xeon).", "r²SCAN single point with force-theorem magnetic anisotropy, continued from the converged state (12 atoms, 320 k-points, 2,560-point k-mesh for the non-self-consistent bands, spin-polarised): 4.3 min on 4 vCPUs (Intel Xeon).", "Together these used 19 vCPU-minutes."]}}